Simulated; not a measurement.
{"reaction": "HfF4 + H → HfF3 + HF", "what": "Abstraction in the gas: H takes F from Hf.", "about": "One reaction of two uncharged molecules in the gas. The first is a precursor for atomic layer or chemical vapour deposition, a fragment of one or the product of its earlier exchanges, and the other a co-reactant, etchant, by-product or radical that it may meet. Such reactions run where doses overlap, and are only analogues of those on a surface. The reaction was listed by rule, so the same pair may react faster in another way, and its molecules may never have been made. Each is taken as a monomer, though some, such as BH3 and many of Al's, dimerise. Formulas show which atoms are joined, and no multiple bonds.", "method": {"program": "PySCF 2.15.1, in Gaussian basis sets with density fitting. Elements beyond Kr have scalar-relativistic core potentials, and lighter ones no relativity.", "search": "The learned potential OrbMol-v2 searched each molecule's shapes, conformers and spins. It sought the path from random guesses with the bonds half made, and by drawing the free molecules together, and followed each saddle down on both sides. Isomers of one complex are taken to interconvert freely.", "structures": "The lowest few forms of each molecule and the lowest path's saddles were relaxed in ωB97X-D3(BJ), in def2-TZVP with def2-SVP on C and H. So were that path's intermediates, and the reactants' complex and the deepest one where the potential binds them by over 34 kJ/mol, in one whole spin. That functional also gave the harmonic vibrations (by finite differences), the dipoles, the Mayer bond orders and the Hirshfeld charges, whose free atoms are spherical, spin-restricted Hartree–Fock ones.", "energies": "Single points on those structures in def2-TZVPD, with no counterpoise correction. ωB97M-V is the main method, and each molecule has the spin that is lowest in it. Open shells are unrestricted, and so is a singlet saddle, pair's complex or molecule with a partly filled d shell, where ωB97X-D3(BJ) finds that lower. Those states were tested for stability only in that functional, from which the others start. The d⁰ molecules of Cr, Ru and Os were tested too, unless a doubt says otherwise, but are taken as open shells only where all four functionals prefer that by 8 kJ/mol or more, since exact exchange favours it. Other singlet molecules are restricted and untested. r²SCAN has no exact exchange, and usually puts barriers too low. Spin–orbit coupling is left out, but for the levels of free O, OH and halogen atoms, which are from separate first-order PBE0 runs in our DFT code.", "CCSD(T)": "On restricted Hartree–Fock orbitals with a frozen core, in def2-TZVPP, plus MP2's change on going to def2-QZVPP. It isn't extrapolated to a complete basis. Transition metals' outer s and p shells, and the d shells of Ga to Br and In to I, are correlated in these valence bases with no counterpoise correction, which overbinds their saddles and complexes (by up to 26 kJ/mol, or 39%, in a few tests in MP2).", "thermal_terms": "Ideal gases at 1 bar, of rigid rotors with unscaled harmonic vibrations, each in one conformer. The entropy of modes under about 100 cm⁻¹ is damped by Grimme's formula. All the methods share these terms.", "rates": "Transition-state theory from the free reactants over each saddle, with Eckart's tunnelling. That is in series with their meeting, as hard spheres 5 Å across, and with the products' parting, by detailed balance with such a meeting (or for a single product, with its falling apart at kT/h). They're forward rates, in the limit of high pressure, with any complex in a steady state. An error of 10 kJ/mol changes one eightfold at 300 °C. The shared entropies' error can be tenfold too, and isn't in the spread."}, "known_errors": ["Against measurements on small molecules, ωB97M-V missed three of our five marks. Its reaction enthalpies are off by 7 kJ/mol on average (8%) in 27 cases with no transition metal, which passed, and by 20 (24%) in 14 with one, which missed. Its 16 rates of abstraction are off threefold on average, which passed. Its 12 other rates are off twentyfold, and their changes between like cases by 106%, which missed. The worst are its only two of transition metals: Ti(NMe2)4 with NH3 is ten million times too slow, for no known reason, and Fe(CO)4 with H2, which changes spin, 20,000 times too fast. Its 20 activation energies are off by 7 kJ/mol (42%), which missed. In that order CCSD(T), which lacks that Ti case, is off by 6%, 16%, elevenfold, eightfold and 21%. Four more cases have no calculated rate. Nearly all the rates are of silanes and germanes, and none is of Mo, W, Ru, Rh or Ir, nor of an exchange between centres, a silylation, an addition to an oxo or a transfer of O.", "In 47 random cases with a rate, most of them small, a separate search from other random starts gave one over ten times higher in 1 (2%), by 300,000 times, and over ten times lower in 2.", "DFT refines only the potential's lowest saddle for a stage, unless that fails. "], "molecules": {"HfF4": {"spin": "singlet", "reacting_bonds": ["Hf–F 1.90 Å, order 0.98"], "charges_e": ["Hf +1.07"], "dipole_D": 0.01, "symmetry_number": 12}, "H": {"spin": "doublet", "dipole_D": 0.0, "symmetry_number": 1}, "HfF3": {"spin": "doublet", "charges_e": ["Hf +0.85"], "dipole_D": 0.02, "symmetry_number": 6}, "HF": {"spin": "singlet", "reacting_bonds": ["H–F 0.93 Å, order 0.97"], "dipole_D": 1.9, "symmetry_number": 1}}, "reaction_enthalpy_at_298_K_kJ_mol": {"ωB97M-V": 98.4, "PW6B95-D3(BJ)": 94.7, "PBE0-D3(BJ)": 93.9, "r²SCAN-D4": 100.9, "CCSD(T)": 98.7, "range": "7.0 kJ/mol, 7% of their mean size", "signs": "agree"}, "of_which_zero_point_kJ_mol": 17.3, "reaction_entropy_at_298_K_J_mol_K": 51.0, "ωB97M-V_reaction_free_energy_at_1_bar_kJ_mol": {"100 °C": 79.8, "200 °C": 75.5, "300 °C": 71.6, "400 °C": 68.0}, "paths": [{"whole_spin": "doublet", "tries": 240, "path": "The lowest found. A lower one may exist.", "stages": [{"saddle_between": "the reactants' complex and the products' complex, by descents in DFT", "imaginary_mode_cm-1": "549i", "enthalpy_over_the_free_reactants_at_298_K_kJ_mol": {"ωB97M-V": 95.3, "PW6B95-D3(BJ)": 92.3, "PBE0-D3(BJ)": 85.6, "r²SCAN-D4": 75.8, "CCSD(T)": 98.2, "range": "22.4 kJ/mol, 25% of their mean size", "signs": "agree"}, "of_which_zero_point_kJ_mol": 10.5, "entropy_at_298_K_J_mol_K": -78.7, "parting": ["Hf–F 2.22 Å, order 0.38"], "forming": ["H–F 1.10 Å, order 0.51"], "other_bonds_between_the_two": ["Hf–H 2.13 Å, order 0.53"], "charge_on_the_first_reactants_atoms_e": -0.1, "spin_on_them": 0.76, "structure_Å": "Hf 0.00 0.00 0.00; F 1.68 1.00 1.04; F -0.88 1.65 -0.34; F -1.38 -1.29 0.20; F 1.14 -0.67 -1.37; H 1.21 0.29 1.73"}], "lowest_complexes_found": [{"what": "the products' complex", "enthalpy_over_the_free_reactants_at_298_K_kJ_mol": {"ωB97M-V": 64.7, "PW6B95-D3(BJ)": 64.2, "PBE0-D3(BJ)": 64.7, "r²SCAN-D4": 63.1, "range": "1.6 kJ/mol, 2% of their mean size", "signs": "agree"}, "entropy_at_298_K_J_mol_K": -60.2, "parting": ["Hf–F 2.43 Å, order 0.22"], "forming": ["H–F 0.95 Å, order 0.87"], "charge_on_the_first_reactants_atoms_e": -0.21, "spin_on_them": 1.0}]}], "rates": {"°C": [100, 200, 300, 400], "log10_rate_constant_cm3_per_molecule_and_s": {"ωB97M-V": [-23.9, -20.9, -19.0, -17.7], "PW6B95-D3(BJ)": [-23.4, -20.6, -18.7, -17.4], "PBE0-D3(BJ)": [-22.5, -19.9, -18.1, -16.9], "r²SCAN-D4": [-21.3, -18.8, -17.3, -16.1], "CCSD(T)": [-24.2, -21.2, -19.2, -17.9], "range": [2.9, 2.4, 1.9, 1.8]}, "ωB97M-V_log10_chance_per_collision": [-15.2, -12.3, -10.4, -9.1], "ωB97M-V_limited_at_300_°C_by": "a saddle", "ωB97M-V_tunnelling_factor_at_the_highest_saddle": [1.0, 1.0, 0.99, 0.98]}, "doubts": ["An open 5d shell has strong spin–orbit coupling, which is left out, and can move these energies by tens of kJ/mol."], "run_times": ["search over shapes, conformers and spins, with the learned potential OrbMol-v2, 3 runs (2 to 5 atoms): 12 to 16 s each on 4 vCPUs (AMD EPYC, Intel Xeon).", "ωB97X-D3(BJ) relaxations and vibrations, and single points in four functionals, in PySCF (5 atoms): 80 s on 8 vCPUs (AMD EPYC).", "ωB97X-D3(BJ) relaxations and vibrations, and single points in four functionals, in PySCF, 2 runs (1 to 2 atoms): 3 to 10 s each on 4 vCPUs (AMD EPYC).", "ωB97X-D3(BJ) relaxations and vibrations, and single points in four functionals, in PySCF (4 atoms): 138 s on 16 vCPUs (AMD EPYC).", "search for a reaction's path, with the learned potential OrbMol-v2, 2 runs (6 atoms): 69 to 277 s each on 16 vCPUs (AMD EPYC, Intel Xeon).", "ωB97X-D3(BJ) saddle search and vibrations, and single points in four functionals, in PySCF (6 atoms): 690 s on 8 vCPUs (AMD EPYC).", "ωB97X-D3(BJ) relaxation of a complex, its vibrations, and single points in four functionals, in PySCF (6 atoms): 349 s on 8 vCPUs (AMD EPYC).", "CCSD(T) in a triple-zeta basis, and MP2 in that and a quadruple-zeta one, in PySCF (6 atoms): 1,135 s on 16 vCPUs (AMD EPYC).", "CCSD(T) in a triple-zeta basis, and MP2 in that and a quadruple-zeta one, in PySCF, 2 runs (4 to 5 atoms): 209 to 447 s each on 8 vCPUs (AMD EPYC).", "CCSD(T) in a triple-zeta basis, and MP2 in that and a quadruple-zeta one, in PySCF, 2 runs (1 to 2 atoms): 2 to 4 s each on 4 vCPUs (AMD EPYC)."]}